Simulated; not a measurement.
{"reaction": "MoCl4 + CH3C(O)OH → Mo(CH3C(O)O)Cl3 + HCl", "what": "Protolysis in the gas: the CH3C(O)O of CH3C(O)OH takes the place of Cl on Mo, and that leaves with its H.", "abbreviations": {"CH3C(O)O": "acetate"}, "about": "One reaction of two uncharged molecules in the gas. The first is a precursor for atomic layer or chemical vapour deposition, a fragment of one or the product of its earlier exchanges, and the other a co-reactant, etchant, by-product or radical that it may meet. Such reactions run where doses overlap, and are only analogues of those on a surface. The reaction was listed by rule, so the same pair may react faster in another way, and its molecules may never have been made. Each is taken as a monomer, though some, such as BH3 and many of Al's, dimerise. Formulas show which atoms are joined, and no multiple bonds.", "method": {"program": "PySCF 2.15.1, in Gaussian basis sets with density fitting. Elements beyond Kr have scalar-relativistic core potentials, and lighter ones no relativity.", "search": "The learned potential OrbMol-v2 searched each molecule's shapes, conformers and spins. It sought the path from random guesses with the bonds half made, and by drawing the free molecules together, and followed each saddle down on both sides. Isomers of one complex are taken to interconvert freely.", "structures": "The lowest few forms of each molecule and the lowest path's saddles were relaxed in ωB97X-D3(BJ), in def2-TZVP with def2-SVP on C and H. So were that path's intermediates, and the reactants' complex and the deepest one where the potential binds them by over 34 kJ/mol, in one whole spin. That functional also gave the harmonic vibrations (by finite differences), the dipoles, the Mayer bond orders and the Hirshfeld charges, whose free atoms are spherical, spin-restricted Hartree–Fock ones.", "energies": "Single points on those structures in def2-TZVPD, with no counterpoise correction. ωB97M-V is the main method, and each molecule has the spin that is lowest in it. Open shells are unrestricted, and so is a singlet saddle, pair's complex or molecule with a partly filled d shell, where ωB97X-D3(BJ) finds that lower. Those states were tested for stability only in that functional, from which the others start. The d⁰ molecules of Cr, Ru and Os were tested too, unless a doubt says otherwise, but are taken as open shells only where all four functionals prefer that by 8 kJ/mol or more, since exact exchange favours it. Other singlet molecules are restricted and untested. r²SCAN has no exact exchange, and usually puts barriers too low. Spin–orbit coupling is left out, but for the levels of free O, OH and halogen atoms, which are from separate first-order PBE0 runs in our DFT code.", "CCSD(T)": "On restricted Hartree–Fock orbitals with a frozen core, in def2-TZVPP, plus MP2's change on going to def2-QZVPP. It isn't extrapolated to a complete basis. Transition metals' outer s and p shells, and the d shells of Ga to Br and In to I, are correlated in these valence bases with no counterpoise correction, which overbinds their saddles and complexes (by up to 26 kJ/mol, or 39%, in a few tests in MP2).", "thermal_terms": "Ideal gases at 1 bar, of rigid rotors with unscaled harmonic vibrations, each in one conformer. The entropy of modes under about 100 cm⁻¹ is damped by Grimme's formula. All the methods share these terms.", "rates": "Transition-state theory from the free reactants over each saddle, with Eckart's tunnelling. That is in series with their meeting, as hard spheres 5 Å across, and with the products' parting, by detailed balance with such a meeting (or for a single product, with its falling apart at kT/h). They're forward rates, in the limit of high pressure, with any complex in a steady state. An error of 10 kJ/mol changes one eightfold at 300 °C. The shared entropies' error can be tenfold too, and isn't in the spread."}, "known_errors": ["Against measurements on small molecules, ωB97M-V missed three of our five marks. Its reaction enthalpies are off by 7 kJ/mol on average (8%) in 27 cases with no transition metal, which passed, and by 20 (24%) in 14 with one, which missed. Its 16 rates of abstraction are off threefold on average, which passed. Its 12 other rates are off twentyfold, and their changes between like cases by 106%, which missed. The worst are its only two of transition metals: Ti(NMe2)4 with NH3 is ten million times too slow, for no known reason, and Fe(CO)4 with H2, which changes spin, 20,000 times too fast. Its 20 activation energies are off by 7 kJ/mol (42%), which missed. In that order CCSD(T), which lacks that Ti case, is off by 6%, 16%, elevenfold, eightfold and 21%. Four more cases have no calculated rate. Nearly all the rates are of silanes and germanes, and none is of Mo, W, Ru, Rh or Ir, nor of an exchange between centres, a silylation, an addition to an oxo or a transfer of O.", "In 47 random cases with a rate, most of them small, a separate search from other random starts gave one over ten times higher in 1 (2%), by 300,000 times, and over ten times lower in 2.", "DFT refines only the potential's lowest saddle for a stage, unless that fails. "], "molecules": {"MoCl4": {"spin": "triplet", "other_spins_over_it_kJ_mol": {"singlet, as one determinant that mixes spins (⟨S²⟩ is 1.00 in ωB97M-V), so the pure spin's gap can be twice this": {"ωB97M-V": 33.9, "PW6B95-D3(BJ)": 32.3, "PBE0-D3(BJ)": 35.2, "r²SCAN-D4": 42.2}}, "reacting_bonds": ["Mo–Cl 2.22 Å, order 1.12"], "charges_e": ["Mo +0.61"], "dipole_D": 0.01, "symmetry_number": 12}, "CH3C(O)OH": {"spin": "singlet", "reacting_bonds": ["H–O 0.97 Å, order 0.95"], "dipole_D": 1.77, "symmetry_number": 1}, "Mo(CH3C(O)O)Cl3": {"spin": "triplet", "other_spins_over_it_kJ_mol": {"singlet, as one determinant that mixes spins (⟨S²⟩ is 1.00 in ωB97M-V), so the pure spin's gap can be twice this": {"ωB97M-V": 36.2, "PW6B95-D3(BJ)": 34.3, "PBE0-D3(BJ)": 37.4, "r²SCAN-D4": 44.4}}, "reacting_bonds": ["Mo–O 1.98 Å, order 0.73; summed over that group's 2 donor atoms, 1.13"], "charges_e": ["Mo +0.66"], "dipole_D": 4.81, "symmetry_number": 1}, "HCl": {"spin": "singlet", "reacting_bonds": ["H–Cl 1.28 Å, order 0.99"], "dipole_D": 1.26, "symmetry_number": 1}}, "reaction_enthalpy_at_298_K_kJ_mol": {"ωB97M-V": -7.3, "PW6B95-D3(BJ)": 0.8, "PBE0-D3(BJ)": 3.7, "r²SCAN-D4": -2.9, "CCSD(T)": -10.4, "range": "14.1 kJ/mol, of values near zero", "signs": "differ"}, "of_which_zero_point_kJ_mol": -11.4, "reaction_entropy_at_298_K_J_mol_K": -21.4, "ωB97M-V_reaction_free_energy_at_1_bar_kJ_mol": {"100 °C": 0.6, "200 °C": 2.6, "300 °C": 4.3, "400 °C": 5.9}, "paths": [{"whole_spin": "triplet", "tries": 216, "path": "The lowest found. A lower one may exist.", "stages": [{"saddle_between": "the reactants' complex and the products' complex, by descents in DFT", "imaginary_mode_cm-1": "119i", "enthalpy_over_the_free_reactants_at_298_K_kJ_mol": {"ωB97M-V": 7.9, "PW6B95-D3(BJ)": 16.1, "PBE0-D3(BJ)": 16.4, "r²SCAN-D4": 10.3, "range": "8.5 kJ/mol, 67% of their mean size", "signs": "agree"}, "of_which_zero_point_kJ_mol": -6.6, "entropy_at_298_K_J_mol_K": -162.4, "parting": ["Mo–Cl 2.69 Å, order 0.39", "H–O 2.01 Å, order 0.03"], "forming": ["Mo–O 1.97 Å, order 0.69; summed over that group's 2 donor atoms, 0.85", "H–Cl 1.30 Å, order 0.90"], "charge_on_the_first_reactants_atoms_e": 0.07, "spin_on_them": 1.93, "structure_Å": "Mo 0.00 0.00 0.00; Cl 1.50 1.68 0.13; Cl 1.07 -1.41 1.37; Cl -1.65 -2.08 -0.39; Cl -1.71 1.00 1.02; C 0.61 -0.69 -4.08; H 1.03 -1.59 -4.53; H -0.39 -0.48 -4.51; H 1.25 0.18 -4.30; C 0.50 -0.85 -2.60; O -0.13 0.12 -1.96; O 0.96 -1.80 -1.96; H -0.62 -2.60 -1.01"}], "lowest_complexes_found": [{"what": "the reactants' complex", "enthalpy_over_the_free_reactants_at_298_K_kJ_mol": {"ωB97M-V": -79.1, "PW6B95-D3(BJ)": -71.0, "PBE0-D3(BJ)": -74.9, "r²SCAN-D4": -76.1, "range": "8.1 kJ/mol, 11% of their mean size", "signs": "agree"}, "entropy_at_298_K_J_mol_K": -152.4, "parting": ["Mo–Cl 2.28 Å, order 0.94", "H–O 0.99 Å, order 0.89"], "forming": ["Mo–O 2.22 Å, order 0.28", "H–Cl 2.14 Å, order 0.12"], "charge_on_the_first_reactants_atoms_e": -0.16, "spin_on_them": 1.95}]}], "rates": {"°C": [100, 200, 300, 400], "log10_rate_constant_cm3_per_molecule_and_s": {"ωB97M-V": [-16.0, -15.6, -15.3, -15.0], "PW6B95-D3(BJ)": [-17.2, -16.5, -16.0, -15.6], "PBE0-D3(BJ)": [-17.2, -16.5, -16.0, -15.7], "r²SCAN-D4": [-16.4, -15.9, -15.5, -15.2], "range": [1.2, 0.9, 0.7, 0.7]}, "ωB97M-V_log10_chance_per_collision": [-6.5, -6.1, -5.9, -5.6], "ωB97M-V_limited_at_300_°C_by": "a saddle", "ωB97M-V_tunnelling_factor_at_the_highest_saddle": [1.0, 1.0, 1.0, 1.0]}, "run_times": ["search over shapes, conformers and spins, with the learned potential OrbMol-v2, 4 runs (2 to 11 atoms): 10 to 50 s each on 4 vCPUs (AMD EPYC).", "ωB97X-D3(BJ) relaxations and vibrations, and single points in four functionals, in PySCF (5 atoms): 1,090 s on 16 vCPUs (AMD EPYC).", "ωB97X-D3(BJ) relaxations and vibrations, and single points in four functionals, in PySCF, 2 runs (2 to 8 atoms): 8 to 142 s each on 4 vCPUs (AMD EPYC).", "ωB97X-D3(BJ) relaxations and vibrations, and single points in four functionals, in PySCF (11 atoms): 3,981 s on 8 vCPUs (AMD EPYC).", "search for a reaction's path, with the learned potential OrbMol-v2, 2 runs (13 atoms): 285 to 904 s each on 16 vCPUs (AMD EPYC).", "ωB97X-D3(BJ) saddle search and vibrations, and single points in four functionals, in PySCF (13 atoms): 6,306 s on 16 vCPUs (AMD EPYC).", "ωB97X-D3(BJ) relaxation of a complex, its vibrations, and single points in four functionals, in PySCF (13 atoms): 2,995 s on 16 vCPUs (AMD EPYC).", "CCSD(T) in a triple-zeta basis, and MP2 in that and a quadruple-zeta one, in PySCF (5 atoms): 1,144 s on 16 vCPUs (Intel Xeon).", "CCSD(T) in a triple-zeta basis, and MP2 in that and a quadruple-zeta one, in PySCF (8 atoms): 94 s on 8 vCPUs (AMD EPYC).", "CCSD(T) in PySCF, with no result as it passed its time limit: 24,004 s on 32 vCPUs (AMD EPYC).", "CCSD(T) in a triple-zeta basis, and MP2 in that and a quadruple-zeta one, in PySCF (11 atoms): 10,046 s on 60 vCPUs (Intel Xeon).", "CCSD(T) in a triple-zeta basis, and MP2 in that and a quadruple-zeta one, in PySCF (2 atoms): 4 s on 4 vCPUs (AMD EPYC)."]}